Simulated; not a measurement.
{"series": "Wet etching by F⁻ with NH₄⁺, with 3 further water molecules: Ge–GeH₃, with OH or GeH₃ on the centre", "what_changes": "the number of GeH₃ groups on the centre", "about": "These values are gathered from the members' own records, and the series may have further members that aren't given here. A pair of members is compared in the methods that have both. The methods disagree on it if two put it in opposite orders, each by more than any stated margin, and it's otherwise too close to tell if one is within that margin. Signs are counted likewise. A percentage is null where the mean size is within the margin. Agreement between methods doesn't show that they're right.", "quantities": [{"quantity": "the free-energy barrier at 25 °C, in kJ/mol, as the largest rise from the separate reactants, their complex or an intermediate", "methods_and_checks": ["Each cluster is a free molecule, whose name gives the bond that breaks after a dash, or as atoms 1 and 2 of its SMILES, and one step's rate isn't a film's etch rate. The functionals' values are def2-TZVPD single points by PySCF 2.15.1, in SMD water unless another continuum is named, on B3LYP-D4's structures, which a learned potential proposed, and with B3LYP-D4's vibrations. Any CCSD(T) is Psi4 1.11's DLPNO, with MP2's correction to the basis limit and ωB97M-V's solvation. The separate reactants are the cluster alone, and the etchant with its waters, each at 1 mol/L but for water, which is pure. Every method's barrier is along the path whose top is the lowest found by ωB97M-V, though it may start from a minimum beside that path, and every method's highest free energy is on that same path, which needn't be the lowest by the other methods. These calculations missed their check against measurements. ωB97M-V's barriers are 13 kJ/mol (17%) off on average for molecules in water, and order 49 of 53 clearly different pairs rightly, but its differences are about as far off as the measured ones are large. Against films' etch rates it's 27 kJ/mol (30%) off for Si, Ge and their compounds, and 44 (54%) too low for metals' oxides. It orders only 24 of 35 clear pairs of films rightly, and wrongly makes nitride faster than silica in dilute HF, and Ge slower than Si in H₂O₂.", "The etchant's parts start together, and the cost of bringing them together from a dilute bath is left out."], "members": [{"member": "Ge(OH)₃–GeH₃", "note": "Associative. Its zero leaves out the coming together of F⁻ and NH₄⁺ from a dilute bath, whose free energy is −6 kJ/mol by ωB97M-V at 1 mol/L, from three waters round each.", "ωB97M-V": 145.6, "PBE0-D3(BJ)": 136.8, "r²SCAN-D4": 131.4, "LC-ωPBE-D3(BJ)": 160.4, "ωB97M-V in C-PCM": 127.5}, {"member": "Ge(GeH₃)(OH)₂–GeH₃", "note": "Associative. Its zero leaves out the coming together of F⁻ and NH₄⁺ from a dilute bath, whose free energy is −6 kJ/mol by ωB97M-V at 1 mol/L, from three waters round each.", "ωB97M-V": 129.2, "PBE0-D3(BJ)": 120.5, "r²SCAN-D4": 114.7, "LC-ωPBE-D3(BJ)": 140.1, "ωB97M-V in C-PCM": 117.9}, {"member": "Ge(GeH₃)₂(OH)–GeH₃", "note": "Direct. Its zero leaves out the coming together of F⁻ and NH₄⁺ from a dilute bath, whose free energy is −6 kJ/mol by ωB97M-V at 1 mol/L, from three waters round each.", "ωB97M-V": 142.7, "PBE0-D3(BJ)": 136.5, "r²SCAN-D4": 129.7, "LC-ωPBE-D3(BJ)": 155.4, "ωB97M-V in C-PCM": 134.9}, {"member": "Ge(GeH₃)₃–GeH₃", "note": "Direct. Its zero leaves out the coming together of F⁻ and NH₄⁺ from a dilute bath, whose free energy is −6 kJ/mol by ωB97M-V at 1 mol/L, from three waters round each.", "ωB97M-V": 180.4, "PBE0-D3(BJ)": 180.5, "r²SCAN-D4": 175.1, "LC-ωPBE-D3(BJ)": 195.6, "ωB97M-V in C-PCM": 181.5}], "agreement": {"margin": 4.0, "all methods": {"on_each_member's_sign": {"agree": 4, "disagree": 0}, "on_each_pair's_order": {"agree": 5, "disagree": 1}}, "PBE0-D3(BJ) against ωB97M-V": {"on_each_member's_sign": {"agree": 4, "disagree": 0}, "on_each_pair's_order": {"agree": 5, "disagree": 0, "too_close_to_tell": 1}, "mean_difference": -5.9, "mean_absolute_difference_as_percent_of_the_mean_size": 4.0, "mean_absolute_difference_in_changes_between_members_as_percent_of_their_mean_size": 18.7}, "r²SCAN-D4 against ωB97M-V": {"on_each_member's_sign": {"agree": 4, "disagree": 0}, "on_each_pair's_order": {"agree": 5, "disagree": 0, "too_close_to_tell": 1}, "mean_difference": -11.7, "mean_absolute_difference_as_percent_of_the_mean_size": 7.9, "mean_absolute_difference_in_changes_between_members_as_percent_of_their_mean_size": 18.4}, "LC-ωPBE-D3(BJ) against ωB97M-V": {"on_each_member's_sign": {"agree": 4, "disagree": 0}, "on_each_pair's_order": {"agree": 5, "disagree": 0, "too_close_to_tell": 1}, "mean_difference": 13.4, "mean_absolute_difference_as_percent_of_the_mean_size": 9.0, "mean_absolute_difference_in_changes_between_members_as_percent_of_their_mean_size": 9.6}, "ωB97M-V in C-PCM against ωB97M-V": {"on_each_member's_sign": {"agree": 4, "disagree": 0}, "on_each_pair's_order": {"agree": 5, "disagree": 0, "too_close_to_tell": 1}, "mean_difference": -9.02, "mean_absolute_difference_as_percent_of_the_mean_size": 6.4, "mean_absolute_difference_in_changes_between_members_as_percent_of_their_mean_size": 39.0}}}, {"quantity": "the path's highest free energy above the separate reactants at 25 °C, in kJ/mol", "methods_and_checks": ["Each cluster is a free molecule, whose name gives the bond that breaks after a dash, or as atoms 1 and 2 of its SMILES, and one step's rate isn't a film's etch rate. The functionals' values are def2-TZVPD single points by PySCF 2.15.1, in SMD water unless another continuum is named, on B3LYP-D4's structures, which a learned potential proposed, and with B3LYP-D4's vibrations. Any CCSD(T) is Psi4 1.11's DLPNO, with MP2's correction to the basis limit and ωB97M-V's solvation. The separate reactants are the cluster alone, and the etchant with its waters, each at 1 mol/L but for water, which is pure. Every method's barrier is along the path whose top is the lowest found by ωB97M-V, though it may start from a minimum beside that path, and every method's highest free energy is on that same path, which needn't be the lowest by the other methods. These calculations missed their check against measurements. ωB97M-V's barriers are 13 kJ/mol (17%) off on average for molecules in water, and order 49 of 53 clearly different pairs rightly, but its differences are about as far off as the measured ones are large. Against films' etch rates it's 27 kJ/mol (30%) off for Si, Ge and their compounds, and 44 (54%) too low for metals' oxides. It orders only 24 of 35 clear pairs of films rightly, and wrongly makes nitride faster than silica in dilute HF, and Ge slower than Si in H₂O₂.", "The etchant's parts start together, and the cost of bringing them together from a dilute bath is left out."], "members": [{"member": "Ge(OH)₃–GeH₃", "ωB97M-V": 145.6, "PBE0-D3(BJ)": 136.8, "r²SCAN-D4": 131.4, "LC-ωPBE-D3(BJ)": 160.4, "ωB97M-V in C-PCM": 127.5}, {"member": "Ge(GeH₃)(OH)₂–GeH₃", "ωB97M-V": 129.2, "PBE0-D3(BJ)": 120.5, "r²SCAN-D4": 114.7, "LC-ωPBE-D3(BJ)": 140.1, "ωB97M-V in C-PCM": 117.9}, {"member": "Ge(GeH₃)₂(OH)–GeH₃", "ωB97M-V": 142.7, "PBE0-D3(BJ)": 136.5, "r²SCAN-D4": 129.7, "LC-ωPBE-D3(BJ)": 155.4, "ωB97M-V in C-PCM": 134.9}, {"member": "Ge(GeH₃)₃–GeH₃", "ωB97M-V": 180.4, "PBE0-D3(BJ)": 180.5, "r²SCAN-D4": 175.1, "LC-ωPBE-D3(BJ)": 195.6, "ωB97M-V in C-PCM": 181.5}], "agreement": {"margin": 4.0, "all methods": {"on_each_member's_sign": {"agree": 4, "disagree": 0}, "on_each_pair's_order": {"agree": 5, "disagree": 1}}, "PBE0-D3(BJ) against ωB97M-V": {"on_each_member's_sign": {"agree": 4, "disagree": 0}, "on_each_pair's_order": {"agree": 5, "disagree": 0, "too_close_to_tell": 1}, "mean_difference": -5.9, "mean_absolute_difference_as_percent_of_the_mean_size": 4.0, "mean_absolute_difference_in_changes_between_members_as_percent_of_their_mean_size": 18.7}, "r²SCAN-D4 against ωB97M-V": {"on_each_member's_sign": {"agree": 4, "disagree": 0}, "on_each_pair's_order": {"agree": 5, "disagree": 0, "too_close_to_tell": 1}, "mean_difference": -11.7, "mean_absolute_difference_as_percent_of_the_mean_size": 7.9, "mean_absolute_difference_in_changes_between_members_as_percent_of_their_mean_size": 18.4}, "LC-ωPBE-D3(BJ) against ωB97M-V": {"on_each_member's_sign": {"agree": 4, "disagree": 0}, "on_each_pair's_order": {"agree": 5, "disagree": 0, "too_close_to_tell": 1}, "mean_difference": 13.4, "mean_absolute_difference_as_percent_of_the_mean_size": 9.0, "mean_absolute_difference_in_changes_between_members_as_percent_of_their_mean_size": 9.6}, "ωB97M-V in C-PCM against ωB97M-V": {"on_each_member's_sign": {"agree": 4, "disagree": 0}, "on_each_pair's_order": {"agree": 5, "disagree": 0, "too_close_to_tell": 1}, "mean_difference": -9.02, "mean_absolute_difference_as_percent_of_the_mean_size": 6.4, "mean_absolute_difference_in_changes_between_members_as_percent_of_their_mean_size": 39.0}}}]}